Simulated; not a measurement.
{"reaction": "Rh(hfac)(CO)2 + N2O → RhO(hfac)(CO)2 + N2", "what": "Oxidation in the gas: N2O gives its O to the metal.", "abbreviations": {"hfac": "hexafluoroacetylacetonate, C5HO2F6"}, "about": "One reaction of two uncharged molecules in the gas. The first is a precursor for atomic layer or chemical vapour deposition, a fragment of one or the product of its earlier exchanges, and the other a co-reactant, etchant, by-product or radical that it may meet. Such reactions run where doses overlap, and are only analogues of those on a surface. The reaction was listed by rule, so the same pair may react faster in another way, and its molecules may never have been made. Each is taken as a monomer, though some, such as BH3 and many of Al's, dimerise. Formulas show which atoms are joined, and no multiple bonds.", "method": {"program": "PySCF 2.15.1, in Gaussian basis sets with density fitting. Elements beyond Kr have scalar-relativistic core potentials, and lighter ones no relativity.", "search": "The learned potential OrbMol-v2 searched each molecule's shapes, conformers and spins. It sought the path from random guesses with the bonds half made, and by drawing the free molecules together, and followed each saddle down on both sides. Isomers of one complex are taken to interconvert freely.", "structures": "The lowest few forms of each molecule and the lowest path's saddles were relaxed in ωB97X-D3(BJ), in def2-TZVP with def2-SVP on C and H. So were that path's intermediates, and the reactants' complex and the deepest one where the potential binds them by over 34 kJ/mol, in one whole spin. That functional also gave the harmonic vibrations (by finite differences), the dipoles, the Mayer bond orders and the Hirshfeld charges, whose free atoms are spherical, spin-restricted Hartree–Fock ones.", "energies": "Single points on those structures in def2-TZVPD, with no counterpoise correction. ωB97M-V is the main method, and each molecule has the spin that is lowest in it. Open shells are unrestricted, and so is a singlet saddle, pair's complex or molecule with a partly filled d shell, where ωB97X-D3(BJ) finds that lower. Those states were tested for stability only in that functional, from which the others start. The d⁰ molecules of Cr, Ru and Os were tested too, unless a doubt says otherwise, but are taken as open shells only where all four functionals prefer that by 8 kJ/mol or more, since exact exchange favours it. Other singlet molecules are restricted and untested. r²SCAN has no exact exchange, and usually puts barriers too low. Spin–orbit coupling is left out, but for the levels of free O, OH and halogen atoms, which are from separate first-order PBE0 runs in our DFT code.", "thermal_terms": "Ideal gases at 1 bar, of rigid rotors with unscaled harmonic vibrations, each in one conformer. The entropy of modes under about 100 cm⁻¹ is damped by Grimme's formula. All the methods share these terms.", "rates": "Transition-state theory from the free reactants over each saddle, with Eckart's tunnelling. That is in series with their meeting, as hard spheres 5 Å across, and with the products' parting, by detailed balance with such a meeting (or for a single product, with its falling apart at kT/h). They're forward rates, in the limit of high pressure, with any complex in a steady state. An error of 10 kJ/mol changes one eightfold at 300 °C. The shared entropies' error can be tenfold too, and isn't in the spread."}, "known_errors": ["Against measurements on small molecules, ωB97M-V missed three of our five marks. Its reaction enthalpies are off by 7 kJ/mol on average (8%) in 27 cases with no transition metal, which passed, and by 20 (24%) in 14 with one, which missed. Its 16 rates of abstraction are off threefold on average, which passed. Its 12 other rates are off twentyfold, and their changes between like cases by 106%, which missed. The worst are its only two of transition metals: Ti(NMe2)4 with NH3 is ten million times too slow, for no known reason, and Fe(CO)4 with H2, which changes spin, 20,000 times too fast. Its 20 activation energies are off by 7 kJ/mol (42%), which missed. In that order CCSD(T), which lacks that Ti case, is off by 6%, 16%, elevenfold, eightfold and 21%. Four more cases have no calculated rate. Nearly all the rates are of silanes and germanes, and none is of Mo, W, Ru, Rh or Ir, nor of an exchange between centres, a silylation, an addition to an oxo or a transfer of O.", "In 47 random cases with a rate, most of them small, a separate search from other random starts gave one over ten times higher in 1 (2%), by 300,000 times, and over ten times lower in 2.", "DFT refines only the potential's lowest saddle for a stage, unless that fails. "], "molecules": {"Rh(hfac)(CO)2": {"spin": "singlet", "charges_e": ["Rh +0.25"], "dipole_D": 1.22, "symmetry_number": 2}, "N2O": {"spin": "singlet", "reacting_bonds": ["N–O 1.18 Å, order 1.74"], "charges_e": ["N +0.22"], "dipole_D": 0.16, "symmetry_number": 1}, "RhO(hfac)(CO)2": {"spin": "triplet", "other_spins_over_it_kJ_mol": {"singlet": {"ωB97M-V": 8.4, "PW6B95-D3(BJ)": 12.6, "PBE0-D3(BJ)": 17.0, "r²SCAN-D4": 14.4}}, "reacting_bonds": ["Rh–O 1.77 Å, order 1.47"], "charges_e": ["Rh +0.41"], "dipole_D": 1.47, "symmetry_number": 1}, "N2": {"spin": "singlet", "dipole_D": 0.0, "symmetry_number": 2}}, "reaction_enthalpy_at_298_K_kJ_mol": {"ωB97M-V": 68.4, "PW6B95-D3(BJ)": 96.5, "PBE0-D3(BJ)": 118.5, "r²SCAN-D4": 107.3, "range": "50.1 kJ/mol, 51% of their mean size", "signs": "agree"}, "of_which_zero_point_kJ_mol": -16.0, "reaction_entropy_at_298_K_J_mol_K": 35.7, "ωB97M-V_reaction_free_energy_at_1_bar_kJ_mol": {"100 °C": 55.6, "200 °C": 52.6, "300 °C": 49.5, "400 °C": 46.4}, "paths": [{"whole_spin": "singlet", "tries": 656, "path": "The lowest found, which DFT didn't confirm whole, so it has no rate. A lower one may exist.", "stages": [{"no_saddle_in_DFT": "The potential has one between the reactants' complex and the products' complex. DFT converged one from it, but its descents didn't reach those minima.", "electronic_energy_of_the_potentials_saddle_over_the_free_reactants_kJ_mol": {"ωB97M-V": 199.2, "PW6B95-D3(BJ)": 204.5, "PBE0-D3(BJ)": 215.4, "r²SCAN-D4": 181.7, "range": "33.7 kJ/mol, 17% of their mean size", "signs": "agree"}}]}, {"whole_spin": "triplet", "tries": 768, "path": "The lowest found. A lower one may exist.", "stages": [{"saddle_between": "the reactants' complex and the products' complex, by descents on the potential, whose saddle is like this one", "imaginary_mode_cm-1": "599i", "enthalpy_over_the_free_reactants_at_298_K_kJ_mol": {"ωB97M-V": 215.1, "PW6B95-D3(BJ)": 231.7, "PBE0-D3(BJ)": 230.7, "r²SCAN-D4": 200.7, "range": "31.0 kJ/mol, 14% of their mean size", "signs": "agree"}, "of_which_zero_point_kJ_mol": -9.7, "entropy_at_298_K_J_mol_K": -133.9, "parting": ["N–O 1.52 Å, order 0.75"], "forming": ["Rh–O 2.13 Å, order 0.71"], "charge_on_the_first_reactants_atoms_e": 0.35, "spin_on_them": 0.73, "structure_Å": "Rh 0.00 0.00 0.00; C 0.38 0.04 -1.86; O 0.63 0.03 -2.97; C -0.65 1.79 -0.02; O -1.02 2.85 0.01; O 0.54 -1.97 0.02; C 0.73 -2.62 1.08; C 0.47 -2.25 2.40; H 0.71 -2.95 3.19; C -0.18 -1.06 2.73; O -0.53 -0.12 1.97; C -0.59 -0.81 4.20; F -1.93 -0.83 4.29; F -0.16 0.38 4.61; F -0.10 -1.74 5.03; C 1.28 -4.04 0.80; F 0.35 -4.76 0.15; F 1.61 -4.70 1.92; F 2.37 -3.98 0.02; N 2.22 2.13 -0.79; N 2.71 1.53 0.05; O 1.96 0.39 0.72"}]}], "rates": {"whole_spin": "triplet", "caution": "The singlet path has no rate, and may lie lower, so the real rate may be far higher than the one given.", "°C": [100, 200, 300, 400], "log10_rate_constant_cm3_per_molecule_and_s": {"ωB97M-V": [-43.5, -37.0, -32.8, -29.7], "PW6B95-D3(BJ)": [-45.8, -38.8, -34.3, -31.0], "PBE0-D3(BJ)": [-45.7, -38.7, -34.2, -30.9], "r²SCAN-D4": [-41.5, -35.4, -31.4, -28.6], "range": [4.3, 3.4, 2.9, 2.4]}, "ωB97M-V_log10_chance_per_collision": [-34.0, -27.6, -23.4, -20.4], "ωB97M-V_limited_at_300_°C_by": "a saddle", "ωB97M-V_tunnelling_factor_at_the_highest_saddle": [1.3, 1.2, 1.1, 1.1]}, "doubts": ["The singlet path has no rate, and may lie lower, so the real rate may be far higher than the one given.", "N2O's saddles are easily missed. In 49 such reactions of carbonyls, half as many tries again raised three rates (6%) by two to six powers of ten, so a far faster path may exist.", "Some of these results are doubtful; see the notes after them."], "notes_on_the_results": {"doubts": ["In ωB97X-D3(BJ) RhO(hfac)(CO)2 has a singlet form at least 297 kJ/mol lower, in which a new C–O bond has formed, so it may not last.", "On the potential the singlet saddle's descent towards the products stops in a strained form, about 104 kJ/mol over them. The way between the two wasn't sought, so the barrier may be higher.", "The rate is the triplet path's, which the reactants in their lowest spins can reach only by a change of spin. That crossing wasn't calculated, and can make it far slower."]}, "run_times": ["search over shapes, conformers and spins, with the learned potential OrbMol-v2, 4 runs (2 to 20 atoms): 12 to 126 s each on 4 vCPUs (AMD EPYC, Intel Xeon).", "ωB97X-D3(BJ) relaxations and vibrations, and single points in four functionals, in PySCF, 2 runs (19 to 20 atoms): 2,607 to 15,947 s each on 32 vCPUs (AMD EPYC, Intel Xeon).", "ωB97X-D3(BJ) relaxations and vibrations, and single points in four functionals, in PySCF, 2 runs (2 to 3 atoms): 9 to 39 s each on 4 vCPUs (AMD EPYC).", "search for a reaction's path, with the learned potential OrbMol-v2, 6 runs (22 atoms): 1,401 to 3,238 s each on 16 vCPUs (AMD EPYC, Intel Xeon).", "ωB97X-D3(BJ) saddle search and vibrations, and single points in four functionals, in PySCF, 2 runs (22 atoms): 12,488 to 32,262 s each on 32 vCPUs (AMD EPYC)."]}